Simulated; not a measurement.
{"material": "One layer of WS₂ on one polar layer of CuInP₂Se₆, in both of its polarities", "series": ["One layer of a semiconductor on one of CuInP₂Se₆: the semiconductor, and with it the polar layer's strain changes", "One layer of WS₂ on one polar layer: the polar layer, and with it that layer's strain changes"], "method": "Plane-wave PAW DFT in VASP, with static nuclei and a dipole correction, for a free-standing stack. It's relaxed in r²SCAN+rVV10 at 600 eV and 6×6 k-points, and again in each of rev-vdW-DF2 and optB86b-vdW, on that method's own lattice. The cell has 2×2 of the semiconductor, on its own lattice, over 1×1 of the polar layer, which is strained to fit it. Their lattices are 0° apart. HSE06-D3(BJ) gives single points on the r²SCAN+rVV10 structures, at 450 eV and 3×3 k-points. Levels are generalised Kohn–Sham ones, on the mesh and the lines of symmetry, or for HSE06 on its mesh and at the main method's edges and valleys. Spin–orbit coupling is left out unless it's named, and starts with spin were tried in r²SCAN+rVV10. Each layer's type of structure is assumed, and it may never have been made in that form. In each polarity, every registry in which the layers share a threefold axis was roughly relaxed in rev-vdW-DF2, with the semiconductor as it is and turned by 60°, and all methods take the lowest. No lower symmetry was tried. The FFT grids are set by hand, so that compared runs share them, and VASP warns wherever one is under its accurate size.", "definitions": "The binding energy is against the layers alone on the same lattice, per area of one interface, and a spacing is between the facing planes of atoms. The potential's step is the electrostatic potential in the vacuum above less that below, and so is positive where the dipole points up. An electron's vacuum level is that much higher below than above. The polarisation is the dipole per area, which is ε₀ times the step. The moved electrons are those that cross the middle of a gap as the layers are put together. A layer's edge is its highest filled or lowest empty state that lies mostly on its atoms, and is null if under 70% of that state does, if it may be a nearly free state, if the filled and empty bands cross, or if none was among the calculated bands.", "known_errors": ["These junctions weren't checked against measurements. The polar layer's strain moves its band edges, and a real junction would have a moiré in its place.", "These methods' gaps, HSE06's included, are usually under a free layer's quasiparticle gap, so they can close the gap, and move charge across it, where a real junction wouldn't."], "doubts": ["HSE06-D3(BJ)'s energy between the polarities is probably too large. In the first four junctions with Cu it was about twice r²SCAN+rVV10's, and nearly all from D3's pairwise term."], "layers_from_the_bottom": [{"layer": "CuInP₂Se₆", "structure": "of CuInP₂S₆'s type", "r²SCAN+rVV10": {"own_lattice_constant_A": 6.416, "strain_percent": -1.08, "size_of_its_own_step_V": 0.376}}, {"layer": "WS₂", "structure": "trigonal prismatic (H)", "r²SCAN+rVV10": {"own_lattice_constant_A": 3.173, "strain_percent": 0.0, "size_of_its_own_step_V": 0.0}}], "polarities": {"its dipole towards the semiconductor, which lies on its side with the Cu": {"binding_energy_meV_per_A2": {"r²SCAN+rVV10": 17.87}, "spacing_A": {"r²SCAN+rVV10": 3.37, "rev-vdW-DF2": 3.3, "optB86b-vdW": 3.3}, "potential's_step_V": {"r²SCAN+rVV10": 0.336, "rev-vdW-DF2": 0.269, "optB86b-vdW": 0.277, "HSE06-D3(BJ)": 0.369}, "electrons_moved_up_to_the_semiconductor_1e12_per_cm2": {"r²SCAN+rVV10": [1.97]}, "gap_eV": {"r²SCAN+rVV10": 1.57, "rev-vdW-DF2": 1.058, "rev-vdW-DF2 with spin–orbit coupling": 0.998, "optB86b-vdW": 1.076, "HSE06": 2.181}, "valence_and_conduction_edges_against_the_vacuum_above_eV": {"r²SCAN+rVV10": [-5.594, -4.025], "rev-vdW-DF2": [-5.522, -4.464], "rev-vdW-DF2 with spin–orbit coupling": [-5.459, -4.461], "optB86b-vdW": [-5.469, -4.393], "HSE06": [-5.98, -3.799]}, "their_places_in_the_common_cell's_folded_zone": {"r²SCAN+rVV10": ["Γ, with 100% and 0% on the layers from the bottom", "Γ, with 97% and 3% on the layers from the bottom"], "rev-vdW-DF2 with spin–orbit coupling": ["Γ, with 100% and 0% on the layers from the bottom", "Γ, with 96% and 4% on the layers from the bottom"], "HSE06": ["Γ, with 100% and 0% on the layers from the bottom", "K, with 0% and 100% on the layers from the bottom"]}, "alignment": {"r²SCAN+rVV10": "straddling, with the valence edge on the polar layer and the conduction edge on the polar layer", "rev-vdW-DF2": "straddling, with the valence edge on the polar layer and the conduction edge on the polar layer", "rev-vdW-DF2 with spin–orbit coupling": "straddling, with the valence edge on the polar layer and the conduction edge on the polar layer", "optB86b-vdW": "straddling, with the valence edge on the polar layer and the conduction edge on the polar layer", "HSE06": "staggered, with the valence edge on the polar layer and the conduction edge on the semiconductor"}, "semiconductor's_valence_and_conduction_edges_over_the_polar_layer's_eV": {"r²SCAN+rVV10": [-0.333, 0.036], "rev-vdW-DF2": [-0.421, 0.409], "rev-vdW-DF2 with spin–orbit coupling": [null, 0.338], "optB86b-vdW": [-0.425, 0.396], "HSE06": [-0.148, -0.007]}, "semiconductor's_edges_against_the_vacuum_below_the_polar_layer_eV": {"r²SCAN+rVV10": [-6.263, -4.325], "rev-vdW-DF2": [-6.212, -4.323], "rev-vdW-DF2 with spin–orbit coupling": [null, -4.388], "optB86b-vdW": [-6.17, -4.274], "HSE06": [-6.497, -4.168]}}, "its dipole away from the semiconductor, which lies on its side without the Cu": {"binding_energy_meV_per_A2": {"r²SCAN+rVV10": 16.36}, "spacing_A": {"r²SCAN+rVV10": 3.42, "rev-vdW-DF2": 3.35, "optB86b-vdW": 3.36}, "potential's_step_V": {"r²SCAN+rVV10": -0.41, "rev-vdW-DF2": -0.38, "optB86b-vdW": -0.37, "HSE06-D3(BJ)": -0.381}, "electrons_moved_up_to_the_semiconductor_1e12_per_cm2": {"r²SCAN+rVV10": [1.42]}, "gap_eV": {"r²SCAN+rVV10": 1.484, "rev-vdW-DF2": 1.018, "rev-vdW-DF2 with spin–orbit coupling": 0.942, "optB86b-vdW": 1.035, "HSE06": 1.93}, "valence_and_conduction_edges_against_the_vacuum_above_eV": {"r²SCAN+rVV10": [-5.909, -4.425], "rev-vdW-DF2": [-5.816, -4.798], "rev-vdW-DF2 with spin–orbit coupling": [-5.734, -4.793], "optB86b-vdW": [-5.756, -4.721], "HSE06": [-6.123, -4.193]}, "their_places_in_the_common_cell's_folded_zone": {"r²SCAN+rVV10": ["Γ, with 6% and 94% on the layers from the bottom", "Γ, with 98% and 2% on the layers from the bottom"], "rev-vdW-DF2 with spin–orbit coupling": ["K, with 0% and 100% on the layers from the bottom", "Γ, with 96% and 4% on the layers from the bottom"], "HSE06": ["Γ, with 5% and 95% on the layers from the bottom", "Γ, with 98% and 2% on the layers from the bottom"]}, "alignment": {"r²SCAN+rVV10": "staggered, with the valence edge on the semiconductor and the conduction edge on the polar layer", "rev-vdW-DF2": "straddling, with the valence edge on the polar layer and the conduction edge on the polar layer", "rev-vdW-DF2 with spin–orbit coupling": "staggered, with the valence edge on the semiconductor and the conduction edge on the polar layer", "optB86b-vdW": "straddling, with the valence edge on the polar layer and the conduction edge on the polar layer", "HSE06": "staggered, with the valence edge on the semiconductor and the conduction edge on the polar layer"}, "semiconductor's_valence_and_conduction_edges_over_the_polar_layer's_eV": {"r²SCAN+rVV10": [0.022, 0.436], "rev-vdW-DF2": [-0.126, 0.743], "rev-vdW-DF2 with spin–orbit coupling": [0.017, null], "optB86b-vdW": [-0.136, 0.724], "HSE06": [0.21, 0.394]}, "semiconductor's_edges_against_the_vacuum_below_the_polar_layer_eV": {"r²SCAN+rVV10": [-5.499, -3.579], "rev-vdW-DF2": [-5.562, -3.675], "rev-vdW-DF2 with spin–orbit coupling": [-5.354, null], "optB86b-vdW": [-5.523, -3.627], "HSE06": [-5.742, -3.418]}}}, "changes_as_the_dipole_turns_towards_the_semiconductor": {"energy_meV_per_A2": {"r²SCAN+rVV10": -1.51, "rev-vdW-DF2": -1.54, "optB86b-vdW": -1.52, "HSE06-D3(BJ)": -3.7}, "methods_agree_on_the_lower_polarity": "yes", "potential's_step_V": {"r²SCAN+rVV10": 0.746, "rev-vdW-DF2": 0.648, "optB86b-vdW": 0.647, "HSE06-D3(BJ)": 0.751}, "mean_electrostatic_potential_at_the_semiconductor's_atoms_over_the_polar_layer's_V": {"r²SCAN+rVV10": 0.364, "rev-vdW-DF2": 0.314, "rev-vdW-DF2 with spin–orbit coupling": 0.312, "optB86b-vdW": 0.313, "HSE06": 0.368}, "semiconductor's_valence_edge_over_the_polar_layer's_eV": {"r²SCAN+rVV10": -0.355, "rev-vdW-DF2": -0.295, "optB86b-vdW": -0.289, "HSE06": -0.358, "methods_agree_on_the_sign": "yes"}, "semiconductor's_conduction_edge_over_the_polar_layer's_eV": {"r²SCAN+rVV10": -0.4, "rev-vdW-DF2": -0.334, "optB86b-vdW": -0.328, "HSE06": -0.4, "methods_agree_on_the_sign": "yes"}}, "r²SCAN+rVV10_structure_with_the_dipole_towards_the_semiconductor": {"cell_A": [[5.4963, -3.1733, 0.0], [5.4963, 3.1733, 0.0], [0.0, 0.0, 24.0]], "fractional_positions": {"Cu": "0.0000 0.0000 0.4225", "In": "0.3333 0.3333 0.3525", "P": "0.6667 0.6667 0.4088; 0.6667 0.6667 0.3150", "Se": "0.6324 0.0125 0.4380; 0.3233 0.9823 0.2909; 0.3551 0.6324 0.4380; 0.6944 0.3233 0.2909; 0.0125 0.3551 0.4380; 0.9823 0.6944 0.2909", "S": "0.1678 0.1655 0.5787; 0.1672 0.1662 0.7090; 0.1655 0.6668 0.5787; 0.1662 0.6666 0.7090; 0.6668 0.1678 0.5787; 0.6666 0.1672 0.7090; 0.6667 0.6667 0.5784; 0.6667 0.6667 0.7090", "W": "0.0000 0.0000 0.6439; 0.9999 0.4995 0.6438; 0.5006 0.9999 0.6438; 0.4995 0.5006 0.6438"}}, "run_times": ["r²SCAN+rVV10 relaxation in VASP, 2 runs (3 atoms): 62 to 94 s each on 8 vCPUs (AMD EPYC).", "r²SCAN+rVV10 relaxation in VASP, 3 runs (10 atoms): 972 to 1,671 s each on 16 vCPUs (AMD EPYC).", "rev-vdW-DF2 relaxation in VASP (3 atoms): 80 s on 8 vCPUs (AMD EPYC).", "rev-vdW-DF2 relaxation in VASP, 2 runs (10 atoms): 756 to 1,442 s each on 16 vCPUs (AMD EPYC).", "rev-vdW-DF2 relaxation in VASP, 14 runs (22 atoms): 415 to 1,494 s each on 32 vCPUs (AMD EPYC, Intel Xeon).", "r²SCAN+rVV10 relaxation in VASP, 2 runs (22 atoms): 807 to 1,321 s each on 32 vCPUs (AMD EPYC, Intel Xeon).", "r²SCAN+rVV10 single point and bands in VASP, 2 runs (22 atoms): 1,249 to 1,338 s each on 32 vCPUs (AMD EPYC).", "r²SCAN+rVV10 single points in VASP (12 atoms): 670 s on 16 vCPUs (AMD EPYC).", "rev-vdW-DF2 single point and bands in VASP, 2 runs (22 atoms): 872 to 959 s each on 32 vCPUs (AMD EPYC, Intel Xeon).", "single point and bands in VASP, with no result as it stopped with an error, 2 runs: 3,336 to 4,210 s each on 32 vCPUs (AMD EPYC, Intel Xeon).", "single point and bands in VASP, with no result as it ran out of memory, 2 runs: 383 to 2,732 s each on 32 vCPUs (AMD EPYC, Intel Xeon).", "rev-vdW-DF2 single point and bands with spin–orbit coupling in VASP, 2 runs (22 atoms): 4,559 to 4,744 s each on 60 vCPUs (Intel Xeon).", "rev-vdW-DF2 single points in VASP (12 atoms): 568 s on 8 vCPUs (AMD EPYC).", "optB86b-vdW relaxation in VASP (3 atoms): 81 s on 8 vCPUs (AMD EPYC).", "optB86b-vdW relaxation in VASP, 2 runs (10 atoms): 804 to 809 s each on 16 vCPUs (AMD EPYC).", "optB86b-vdW relaxation in VASP, 2 runs (22 atoms): 716 to 1,137 s each on 32 vCPUs (AMD EPYC).", "optB86b-vdW single point and bands in VASP, 2 runs (22 atoms): 774 to 1,108 s each on 32 vCPUs (AMD EPYC).", "optB86b-vdW single points in VASP (12 atoms): 445 s on 8 vCPUs (AMD EPYC).", "r²SCAN+rVV10 single points with spin in VASP, 2 runs (22 atoms): 1,646 to 1,856 s each on 32 vCPUs (AMD EPYC).", "r²SCAN+rVV10 single points of the layers, together and alone, in VASP, 2 runs (22 atoms): 890 to 1,030 s each on 32 vCPUs (AMD EPYC).", "HSE06-D3(BJ) single point in VASP, 2 runs (22 atoms): 929 to 1,302 s each on 32 vCPUs (AMD EPYC)."]}